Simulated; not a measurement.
{"material": "SiC₂N₄(100) on W(100)", "what": "A dielectric film's permittivity, and the inverse capacitance of its ideal interface, calculated in r²SCAN+rVV10", "method": "The two crystals were to be joined by the learned potential PET-MAD, and then relaxed and gated in r²SCAN+rVV10.", "no_value": "The search with the learned potential PET-MAD found no abrupt interface. In its best placings, atoms crossed it, moved far, formed molecules or collapsed together.", "bulk_crystal": {"method": "The dielectric response of the film's bulk crystal in r²SCAN+rVV10, along the film's normal, at 0 K and in a fixed cell", "program": "dft", "known_error": "Against measurements, the electronic value was 5% too high on average (41 crystals). The static one was a median of 5% off (43), but up to 60% too high where a mode is soft, and over three times too high in rutile.", "why_null": "The crystal has an unstable mode at 0 K, and so no static permittivity.", "pressure_at_this_lattice_GPa": -0.1, "static_permittivity": null, "electronic_permittivity": 2.49}, "run_times": ["structure search with the learned potential PET-MAD and D3, with no result: 627 s on 16 vCPUs (AMD EPYC).", "r²SCAN+rVV10 dielectric response of the bulk crystal (14 atoms): 50 s on 16 vCPUs (AMD EPYC)."]}